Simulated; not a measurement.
{"material": "Pm-3m TmAu(110) on P-4m2 Ga₂AsP(100) [zincblende (110)]", "family": "metals on semiconductors and insulators", "design": {"substrate": "Ga2AsP", "film": "TmAu", "fit": 1}, "method": "One abrupt interface between two stoichiometric slabs in vacuum, at 0 K, with the film strained to the substrate. Indices are on the axes of each space group's standard setting. Each crystal was relaxed beforehand in r²SCAN+rVV10 in VASP. The learned potential PET-MAD ranked its faces and endings, and with D3 chose the arrangement, and but for magnetic metals and some other magnets set the film's thinning and inner displacements and each slab's far face, which DFT holds as they are. r²SCAN+rVV10 in our DFT code (PAW, 480 eV, dipole correction) relaxed up to 6 Å on each side of the interface, and the same atoms of each slab alone, for up to three pairs of endings. The values are those of the pair with the highest work of separation less the cost of its two cuts, which is the potential's less what the bare slabs gain in DFT. Band edges are those of the unstrained bulk crystals in HSE06, plus any spin–orbit shift from r²SCAN in VASP, lined up by the atoms' potentials in each slab's middle, and followed to the interface along any field there.", "check_against_measurements": {"summary": "The barriers were compared with published measurements on 249 pairs, whatever face was measured and with a pair's two barriers related by its measured gap, and were 0.45 eV off for electrons and 0.53 for holes (root mean square), with the largest misses on wide gaps. Their differences between two substrates under one metal beat predicting none, though for electrons only narrowly without the gaps of over 5 eV, but those between two metals on one substrate didn't: they were 0.44 eV off against 0.38, though 70% of those measured at 0.2 eV or more had the right sign. The works were compared with those of 62 pairs, mostly from liquid drops on ceramics or glass and then raised by 28% (the median by which the solid metals' calculated surface energies exceed their liquids' measured surface tensions), and were 0.76 J/m² too high on average, most of all on nitrides, SiC and diamond, and their differences were worse than predicting none (1.04 against 0.54 J/m²). The dipole is unchecked. Where two metals' barriers were calculated to differ by 0.65 eV or more, the measured difference was typically a third of that, so a ranking of metals is the calculation's, and may not hold in real contacts. The 25 electron barriers that were calculated at 0.6 eV or less, with 1.5 eV or more for holes, were 0.5 eV too low on average. About a fifth of the library was added after this comparison: most of its magnets, ordered alloys and semimetals, every crystal of over 24 atoms, and those with Pr, Nd or a noble gas. Eleven electron barriers with those metals, seven of them Cr's, were then 0.77 eV off, or 0.43 without Cr on BN, which was 2.2 eV too low. Three more were stopped unfinished.", "properties": {"electron barrier": {"bar": "missed, with an error in a change of substrate of 0.63 eV, against a bar of 0.40 and 1.31 for predicting no change", "least_change_taken_as_resolved": "0.65 eV"}, "hole barrier": {"bar": "missed, with an error in a change of substrate of 0.80 eV, against a bar of 0.40 and 1.71 for predicting no change", "least_change_taken_as_resolved": "0.8 eV"}}, "failed": {"a barrier's change between two metals on one substrate": "an error of 0.44 eV, against a bar of 0.40 and 0.38 for predicting no change", "work of separation": "an error in a change of 1.04 J/m², against a bar of 0.45 and 0.54 for predicting no change"}}, "known_limit": "Against measurements of liquid metals on crystals with a gap, this method's works of separation did worse than predicting no change. They are those of ideal, clean faces, and can be many times the measured ones, above all on diamond, SiC and nitrides. Where our DFT code holds a lanthanide's 4f shell in the core, it uses pslibrary's PAW files with an added f projector. That projector was set by agreement with VASP, so a repeat in VASP isn't wholly independent.", "warnings": ["Under this face, Ga₂AsP's ordered cell has planes with unlike shares of As and P, where a random alloy's are alike. So its bare levels and the values belong to this ordering and ending, and needn't be the alloy's.", "The 4f electrons of Tm are held in the core, as for a trivalent atom, by pslibrary's PAW files with an added f projector that was set by agreement with VASP.", "Ga₂AsP is a small ordered cell, which stands for a crystal whose mixed atoms are usually disordered. Its gap and band edges may differ from a random one's by a few tenths of an eV.", "Nothing tests how far the two crystals would react in time, or whether this interface could be grown. Other faces, endings or oxygen contents can give very different values."], "caution": "Some of these results are doubtful; see the notes after them.", "substrate": {"formula": "Ga2AsP", "space_group": "P-4m2", "lattice_lengths_A": [3.912, 3.912, 5.561], "face": "(100)", "cells_in_the_ending": 1, "outer_planes_before_relaxing": "GaP, GaAs at 2.0 Å", "on_the_relaxed_bare_face": "each element's outermost atom lies at a depth of 0.0 Å for P, 0.5 Å for Ga and 2.1 Å for As", "hse06_gap_eV": 1.76, "r2scan_rvv10_gap_without_spin_orbit_coupling_eV": 1.45, "spin_orbit_coupling_included": true, "bare_ionisation_energy_eV": 5.4, "bare_electron_affinity_eV": 3.64}, "film": {"formula": "TmAu", "space_group": "Pm-3m", "lattice_lengths_A": [3.51, 3.51, 3.51], "face": "(110)", "cells_in_the_ending": 1, "outer_planes_before_relaxing": "TmAu, TmAu at 2.5 Å", "on_the_relaxed_bare_face": "each element's outermost atom lies at a depth of 0.0 Å for Tm and 0.4 Å for Au", "note": "The lattice lengths are the unstrained crystal's, and the bare levels the strained film's.", "bare_work_function_eV": 3.58}, "fit": "4 cells of TmAu(110) on 3 of Ga₂AsP(100), with [001] along [011], in 65.3 Å² and 112 atoms; the film is strained by −3.0% and −3.5% in the plane and +3.4% along its normal", "values": {"electron_barrier_eV": 0.94, "hole_barrier_eV": 0.82, "work_of_separation_J_per_m2": 1.77, "shortest_distance_across_A": 2.65, "interface_dipole_eV": -1.0}, "standard_errors": {}, "definitions": {"electron_barrier_eV": "The substrate's conduction edge less the Fermi level.", "hole_barrier_eV": "The Fermi level less the substrate's valence edge.", "work_of_separation_J_per_m2": "The energy to part the interface into two relaxed slabs, with the film still strained.", "shortest_distance_across_A": "The shortest distance between an atom of the substrate and one of the film.", "interface_dipole_eV": "How far joining raises the film's levels against the substrate's, from where a common vacuum level puts them."}, "search": ["the learned potential PET-MAD, with D3's dispersion, relaxed 32 placings of 2 pairs of endings, and has a work of separation of 1.81 J/m² for this one", "Ga₂AsP ends, before relaxing and in one cell of its face, in GaP, GaAs at 2.0 Å", "TmAu ends, before relaxing and in one cell of its face, in TmAu, TmAu at 2.5 Å", "Ga₂AsP's indices are on its ordered cell's axes, and its (100) is the (110) face of its parent zincblende", "the potential has no spin, and was given Y in place of Tm"], "other_endings": ["in the same DFT with Ga₂AsP ending in GaAs, GaP at 2.0 Å, which ranks 0.12 J/m² behind: electron barrier 1.11 eV, hole barrier 0.65 eV, dipole −1.15 eV and work of separation 1.65 J/m², with a bare ionisation energy of 5.38 eV for Ga₂AsP and Tm–As nearest across (its joined cell's furthest atom, of Tm, moved 0.52 Å; less sure, for a slab that may have changed form)"], "bonding": "shortest distance across 2.65 Å (Au–Ga, the film's atom first); contacts within 1.17 times their covalent radii and 0.7 Å of both atoms' shortest: Au–Ga 4.6 per nm² at 2.65–2.93 Å, Tm–P 9.2 per nm² at 2.69–3.09 Å, Tm–Ga 10.7 per nm² at 2.75–3.44 Å, Tm–As 1.5 per nm² at 3.39 Å", "structure": {"cell_A": [[3.912, 5.561, 0.0], [-7.824, 5.561, 0.0], [0.0, 0.0, 50.4]], "symbols": "Ga As Ga P Ga As Ga P Ga As Ga P Ga As Ga P Ga As Ga P Ga As Ga P Ga As Ga P Ga As Ga P Ga As Ga P Ga As Ga P Ga As Ga P Ga As Ga P Ga As Ga P Ga As Ga P Ga As Ga P Ga As Ga P Ga As Ga P Ga As Ga P Tm Au Tm Au Tm Au Tm Au Tm Au Tm Au Tm Au Tm Au Tm Au Tm Au Tm Au Tm Au Tm Au Tm Au Tm Au Tm Au Tm Au Tm Au Tm Au Tm Au", "substrate_atoms": 72, "positions_from_the_learned_potential_A": [[-5.87, 4.55, 8.43], [-3.91, 5.73, 7.7], [-3.91, 7.0, 9.82], [-1.95, 8.34, 9.96], [-1.95, 9.71, 11.92], [-3.91, 5.6, 11.86], [-3.91, 7.0, 13.84], [-1.96, 8.34, 13.84], [-1.96, 9.68, 15.8], [-3.91, 5.56, 15.8], [-3.91, 7.0, 17.76], [-1.96, 8.34, 17.76], [-1.96, 9.68, 19.71], [-3.91, 5.56, 19.71], [-3.91, 7.0, 21.67], [-1.96, 8.34, 21.67], [-1.96, 9.68, 23.62], [-3.91, 5.56, 23.62], [-3.91, 6.98, 25.59], [-1.98, 8.35, 25.58], [-1.93, 9.64, 27.56], [-3.94, 5.58, 27.6], [-3.97, 6.91, 29.68], [-1.9, 8.28, 29.52], [1.96, 4.55, 8.43], [0.0, 0.17, 7.7], [0.01, 1.43, 9.82], [-5.86, 8.34, 9.96], [1.96, 4.15, 11.92], [0.0, 0.04, 11.86], [0.0, 1.44, 13.84], [-5.87, 8.34, 13.84], [1.96, 4.12, 15.8], [0.0, 0.0, 15.8], [0.0, 1.44, 17.76], [-5.87, 8.34, 17.76], [1.96, 4.12, 19.71], [0.0, 0.0, 19.71], [0.0, 1.44, 21.67], [-5.87, 8.34, 21.67], [1.96, 4.12, 23.62], [0.0, 0.0, 23.62], [0.02, 1.43, 25.61], [-5.85, 8.33, 25.55], [2.0, 4.17, 27.43], [-7.78, 5.61, 27.65], [-0.02, 1.65, 29.64], [2.03, 3.01, 29.45], [-1.96, 4.55, 8.43], [0.0, 5.73, 7.7], [0.01, 7.0, 9.82], [-1.95, 2.78, 9.96], [-1.95, 4.15, 11.92], [0.0, 5.6, 11.86], [0.0, 7.0, 13.84], [-1.96, 2.78, 13.84], [-1.96, 4.12, 15.8], [0.0, 5.56, 15.8], [0.0, 7.0, 17.76], [-1.96, 2.78, 17.76], [-1.96, 4.12, 19.71], [0.0, 5.56, 19.71], [0.0, 7.0, 21.67], [-1.96, 2.78, 21.67], [-1.96, 4.12, 23.62], [0.0, 5.56, 23.62], [-0.03, 7.02, 25.54], [-1.97, 2.75, 25.55], [-2.04, 4.09, 27.46], [-0.03, 5.47, 27.4], [0.06, 6.67, 29.45], [-2.1, 2.81, 29.44], [-6.05, 7.56, 42.7], [-3.11, 7.56, 42.28], [-4.08, 6.17, 39.83], [-5.06, 8.95, 40.17], [-6.04, 7.56, 37.24], [-3.11, 7.56, 37.24], [-3.87, 6.11, 34.59], [-5.15, 8.83, 34.8], [-6.02, 7.71, 32.05], [-3.01, 7.46, 32.24], [-2.13, 4.78, 42.7], [0.8, 4.78, 42.28], [-0.17, 3.39, 39.83], [-1.15, 6.17, 40.17], [-2.13, 4.78, 37.24], [0.81, 4.78, 37.24], [-0.34, 3.59, 34.45], [-0.99, 6.45, 34.39], [-1.71, 4.91, 31.26], [1.1, 5.05, 32.03], [-4.09, 10.34, 42.7], [-5.07, 4.78, 42.28], [-2.13, 8.95, 39.83], [-7.02, 6.17, 40.17], [-4.08, 10.34, 37.24], [-5.06, 4.78, 37.24], [-2.26, 9.21, 34.43], [-6.87, 6.45, 34.72], [-3.65, 10.06, 30.91], [-4.79, 5.12, 31.97], [-0.18, 7.56, 42.7], [-1.15, 2.0, 42.28], [1.78, 6.17, 39.83], [-3.11, 3.39, 40.17], [-0.17, 7.56, 37.24], [-1.15, 2.0, 37.24], [1.96, 6.1, 34.56], [-3.21, 3.29, 34.82], [-0.03, 7.95, 31.94], [-1.02, 1.76, 32.13]], "relaxed_positions_A": [[-5.87, 4.55, 8.43], [-3.91, 5.73, 7.7], [-3.91, 7.0, 9.82], [-1.95, 8.34, 9.96], [-1.95, 9.71, 11.92], [-3.91, 5.6, 11.86], [-3.91, 7.0, 13.84], [-1.96, 8.34, 13.84], [-1.96, 9.68, 15.8], [-3.91, 5.56, 15.8], [-3.91, 7.0, 17.76], [-1.96, 8.34, 17.76], [-1.96, 9.68, 19.71], [-3.91, 5.56, 19.71], [-3.91, 7.0, 21.67], [-1.96, 8.34, 21.67], [-1.96, 9.68, 23.62], [-3.91, 5.56, 23.62], [-3.91, 6.99, 25.6], [-1.97, 8.35, 25.59], [-1.95, 9.65, 27.58], [-3.94, 5.58, 27.58], [-3.95, 6.84, 29.7], [-1.93, 8.3, 29.55], [1.96, 4.55, 8.43], [0.0, 0.17, 7.7], [0.01, 1.43, 9.82], [-5.86, 8.34, 9.96], [1.96, 4.15, 11.92], [0.0, 0.04, 11.86], [0.0, 1.44, 13.84], [-5.87, 8.34, 13.84], [1.96, 4.12, 15.8], [0.0, 0.0, 15.8], [0.0, 1.44, 17.76], [-5.87, 8.34, 17.76], [1.96, 4.12, 19.71], [0.0, 0.0, 19.71], [0.0, 1.44, 21.67], [-5.87, 8.34, 21.67], [1.96, 4.12, 23.62], [0.0, 0.0, 23.62], [0.02, 1.44, 25.61], [-5.85, 8.35, 25.56], [2.01, 4.18, 27.47], [-7.79, 5.65, 27.67], [-0.03, 1.69, 29.67], [2.1, 2.95, 29.47], [-1.96, 4.55, 8.43], [0.0, 5.73, 7.7], [0.01, 7.0, 9.82], [-1.95, 2.78, 9.96], [-1.95, 4.15, 11.92], [0.0, 5.6, 11.86], [0.0, 7.0, 13.84], [-1.96, 2.78, 13.84], [-1.96, 4.12, 15.8], [0.0, 5.56, 15.8], [0.0, 7.0, 17.76], [-1.96, 2.78, 17.76], [-1.96, 4.12, 19.71], [0.0, 5.56, 19.71], [0.0, 7.0, 21.67], [-1.96, 2.78, 21.67], [-1.96, 4.12, 23.62], [0.0, 5.56, 23.62], [-0.03, 7.01, 25.56], [-1.97, 2.75, 25.56], [-2.06, 4.08, 27.5], [-0.04, 5.46, 27.43], [0.02, 6.67, 29.48], [-2.13, 2.86, 29.51], [-6.03, 7.59, 42.5], [-3.09, 7.59, 42.07], [-4.07, 6.2, 39.62], [-5.04, 8.98, 39.96], [-6.02, 7.59, 37.03], [-3.09, 7.59, 37.03], [-3.89, 6.14, 34.44], [-5.12, 8.86, 34.7], [-6.0, 7.7, 32.02], [-2.98, 7.49, 32.18], [-2.12, 4.81, 42.5], [0.82, 4.81, 42.07], [-0.16, 3.41, 39.62], [-1.13, 6.2, 39.96], [-2.11, 4.8, 37.03], [0.82, 4.8, 37.03], [-0.3, 3.55, 34.35], [-1.0, 6.43, 34.31], [-1.68, 4.88, 31.4], [1.1, 5.02, 32.04], [-4.07, 10.37, 42.5], [-5.05, 4.81, 42.07], [-2.11, 8.98, 39.62], [-7.0, 6.2, 39.96], [-4.07, 10.37, 37.03], [-5.04, 4.8, 37.03], [-2.23, 9.22, 34.3], [-6.88, 6.42, 34.65], [-3.68, 10.07, 30.86], [-4.78, 5.08, 31.88], [-0.16, 7.59, 42.5], [-1.14, 2.03, 42.07], [1.8, 6.2, 39.62], [-3.09, 3.42, 39.96], [-0.15, 7.59, 37.03], [-1.13, 2.02, 37.03], [1.93, 6.13, 34.51], [-3.2, 3.34, 34.73], [0.01, 7.93, 31.93], [-0.99, 1.7, 32.14]], "largest_force_eV_per_A": 0.028}, "notes_on_the_results": {"warnings": ["In the joined cell, through much of the slab of TmAu, some distances between neighbours have changed by about 0.3 Å beyond any strain, so it may no longer have the structure that is named."]}, "run_times": ["structure search with the learned potential PET-MAD and D3 (112 atoms): 303 s on 16 vCPUs (AMD EPYC).", "r²SCAN+rVV10 potentials and edges of a bulk crystal in our DFT code (4 atoms): 7 s on 16 vCPUs (Intel Xeon).", "HSE06 band edges of a bulk crystal in our DFT code (4 atoms): 6 s on 16 vCPUs (AMD EPYC).", "r²SCAN+rVV10 relaxation of a slab in our DFT code, 5 runs (40 to 112 atoms): 42 to 481 s each on 16 vCPUs (AMD EPYC, Intel Xeon).", "r²SCAN+rVV10 single point of a slab in our DFT code, 5 runs (40 to 112 atoms): 44 to 364 s each on 16 vCPUs (AMD EPYC, Intel Xeon)."]}